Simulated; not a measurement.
{"series": "On GaF₃(01-12) with one added GaF₃ unit, one Ga atom takes one PMe₃ after another", "what_changes": "their number", "about": "These values are gathered from the members' own records, and the series may have further members that aren't given here. A pair of members is compared in the methods that have both. The methods disagree on it if two put it in opposite orders, each by more than any stated margin, and it's otherwise too close to tell if one is within that margin. Signs are counted likewise. A percentage is null where the mean size is within the margin. Agreement between methods doesn't show that they're right.", "quantities": [{"quantity": "the energy to take up the last ligand, in eV", "methods_and_checks": ["A model of a step in thermal atomic layer etching. Materials and reagents are varied systematically, so this pair needn't be a known or workable etch. Each value is the energy of its equation's right side less the left, so a large positive one is a very unfavourable step. What isn't in square brackets is a gas. Each gas is the one written molecule, though some would condense or form dimers, as those of Al and Ga do strongly. Plane-wave PAW DFT, with no zero-point terms. Learned potentials proposed the structures, r²SCAN+rVV10 converged them, and any other method is a single point on those. RPBE has no dispersion term, so can put a state that dispersion binds, as it does a large adsorbed molecule, far too high. This sort of step hasn't been checked against measurements on surfaces. With two or more ligands on the atom, one search alone can miss a far lower form. "], "members": [{"member": "1", "note": "[surface] + PMe₃ → [Ga with 1 PMe₃]. PMe₃ is trimethylphosphine. By a learned potential, the surface with 1 PMe₃ on its Ga atom is metastable by about 1.5 eV.", "r²SCAN+rVV10": -2.07, "HSE06-D3(BJ)": -2.14, "rev-vdW-DF2": -2.08, "RPBE": -1.57, "ωB97M-V": -1.96}, {"member": "2", "note": "[Ga with 1 PMe₃] + PMe₃ → [Ga with 2 PMe₃]. With 2 PMe₃, the Ga atom has moved 2.1 Å from its site, and is already partly removed. PMe₃ is trimethylphosphine. By a learned potential, the surface with 2 PMe₃ on its Ga atom is metastable by about 1.6 eV.", "r²SCAN+rVV10": -1.57, "HSE06-D3(BJ)": -1.56, "rev-vdW-DF2": -1.42, "RPBE": -0.6, "ωB97M-V": -1.47}], "agreement": {"margin": 0.03, "all methods but RPBE": {"on_each_member's_sign": {"agree": 2, "disagree": 0}, "on_each_pair's_order": {"agree": 1, "disagree": 0}}, "all methods": {"on_each_member's_sign": {"agree": 2, "disagree": 0}, "on_each_pair's_order": {"agree": 1, "disagree": 0}}, "HSE06-D3(BJ) against r²SCAN+rVV10": {"on_each_member's_sign": {"agree": 2, "disagree": 0}, "on_each_pair's_order": {"agree": 1, "disagree": 0}, "mean_difference": -0.03, "mean_absolute_difference_as_percent_of_the_mean_size": 2.2, "mean_absolute_difference_in_changes_between_members_as_percent_of_their_mean_size": 16.0}, "rev-vdW-DF2 against r²SCAN+rVV10": {"on_each_member's_sign": {"agree": 2, "disagree": 0}, "on_each_pair's_order": {"agree": 1, "disagree": 0}, "mean_difference": 0.07, "mean_absolute_difference_as_percent_of_the_mean_size": 4.4, "mean_absolute_difference_in_changes_between_members_as_percent_of_their_mean_size": 32.0}, "ωB97M-V against r²SCAN+rVV10": {"on_each_member's_sign": {"agree": 2, "disagree": 0}, "on_each_pair's_order": {"agree": 1, "disagree": 0}, "mean_difference": 0.105, "mean_absolute_difference_as_percent_of_the_mean_size": 5.8, "mean_absolute_difference_in_changes_between_members_as_percent_of_their_mean_size": 2.0}, "RPBE against r²SCAN+rVV10": {"on_each_member's_sign": {"agree": 2, "disagree": 0}, "on_each_pair's_order": {"agree": 1, "disagree": 0}, "mean_difference": 0.735, "mean_absolute_difference_as_percent_of_the_mean_size": 40.4, "mean_absolute_difference_in_changes_between_members_as_percent_of_their_mean_size": 94.0}}}, {"quantity": "the energy for the atom to leave with its ligands, in eV", "methods_and_checks": ["A model of a step in thermal atomic layer etching. Materials and reagents are varied systematically, so this pair needn't be a known or workable etch. Each value is the energy of its equation's right side less the left, so a large positive one is a very unfavourable step. What isn't in square brackets is a gas. Each gas is the one written molecule, though some would condense or form dimers, as those of Al and Ga do strongly. Plane-wave PAW DFT, with no zero-point terms. Learned potentials proposed the structures, r²SCAN+rVV10 converged them, and any other method is a single point on those. RPBE has no dispersion term, so can put a state that dispersion binds, as it does a large adsorbed molecule, far too high. This sort of step hasn't been checked against measurements on surfaces. With two or more ligands on the atom, one search alone can miss a far lower form. "], "members": [{"member": "1", "note": "[Ga with 1 PMe₃] → [vacancy] + GaF₃(PMe₃). By a learned potential, the surface with 1 PMe₃ on its Ga atom is metastable by about 1.5 eV.", "r²SCAN+rVV10": 3.22, "HSE06-D3(BJ)": 2.84, "rev-vdW-DF2": 2.59, "RPBE": 1.13, "ωB97M-V": 3.07}, {"member": "2", "note": "[Ga with 2 PMe₃] → [vacancy] + GaF₃(PMe₃)₂. With 2 PMe₃, the Ga atom has moved 2.1 Å from its site, and is already partly removed. By a learned potential, the surface with 2 PMe₃ on its Ga atom is metastable by about 1.6 eV.", "r²SCAN+rVV10": 3.99, "HSE06-D3(BJ)": 3.68, "rev-vdW-DF2": 3.32, "RPBE": 1.38, "ωB97M-V": 3.85}], "agreement": {"margin": 0.03, "all methods but RPBE": {"on_each_member's_sign": {"agree": 2, "disagree": 0}, "on_each_pair's_order": {"agree": 1, "disagree": 0}}, "all methods": {"on_each_member's_sign": {"agree": 2, "disagree": 0}, "on_each_pair's_order": {"agree": 1, "disagree": 0}}, "HSE06-D3(BJ) against r²SCAN+rVV10": {"on_each_member's_sign": {"agree": 2, "disagree": 0}, "on_each_pair's_order": {"agree": 1, "disagree": 0}, "mean_difference": -0.345, "mean_absolute_difference_as_percent_of_the_mean_size": 9.6, "mean_absolute_difference_in_changes_between_members_as_percent_of_their_mean_size": 9.1}, "rev-vdW-DF2 against r²SCAN+rVV10": {"on_each_member's_sign": {"agree": 2, "disagree": 0}, "on_each_pair's_order": {"agree": 1, "disagree": 0}, "mean_difference": -0.65, "mean_absolute_difference_as_percent_of_the_mean_size": 18.0, "mean_absolute_difference_in_changes_between_members_as_percent_of_their_mean_size": 5.2}, "ωB97M-V against r²SCAN+rVV10": {"on_each_member's_sign": {"agree": 2, "disagree": 0}, "on_each_pair's_order": {"agree": 1, "disagree": 0}, "mean_difference": -0.145, "mean_absolute_difference_as_percent_of_the_mean_size": 4.0, "mean_absolute_difference_in_changes_between_members_as_percent_of_their_mean_size": 1.3}, "RPBE against r²SCAN+rVV10": {"on_each_member's_sign": {"agree": 2, "disagree": 0}, "on_each_pair's_order": {"agree": 1, "disagree": 0}, "mean_difference": -2.35, "mean_absolute_difference_as_percent_of_the_mean_size": 65.2, "mean_absolute_difference_in_changes_between_members_as_percent_of_their_mean_size": 67.5}}}, {"quantity": "the energy of the whole removal from this site, in eV", "methods_and_checks": ["A model of a step in thermal atomic layer etching. Materials and reagents are varied systematically, so this pair needn't be a known or workable etch. Each value is the energy of its equation's right side less the left, so a large positive one is a very unfavourable step. What isn't in square brackets is a gas. Each gas is the one written molecule, though some would condense or form dimers, as those of Al and Ga do strongly. Plane-wave PAW DFT, with no zero-point terms. Learned potentials proposed the structures, r²SCAN+rVV10 converged them, and any other method is a single point on those. RPBE has no dispersion term, so can put a state that dispersion binds, as it does a large adsorbed molecule, far too high. This sort of step hasn't been checked against measurements on surfaces. With two or more ligands on the atom, one search alone can miss a far lower form. "], "members": [{"member": "1", "note": "[surface] + PMe₃ → [vacancy] + GaF₃(PMe₃).", "r²SCAN+rVV10": 1.15, "HSE06-D3(BJ)": 0.7, "rev-vdW-DF2": 0.51, "RPBE": -0.44, "ωB97M-V": 1.11}, {"member": "2", "note": "[surface] + 2 PMe₃ → [vacancy] + GaF₃(PMe₃)₂.", "r²SCAN+rVV10": 0.36, "HSE06-D3(BJ)": -0.02, "rev-vdW-DF2": -0.17, "RPBE": -0.79, "ωB97M-V": 0.42}], "agreement": {"margin": 0.03, "all methods but RPBE": {"on_each_member's_sign": {"agree": 1, "disagree": 1}, "on_each_pair's_order": {"agree": 1, "disagree": 0}}, "all methods": {"on_each_member's_sign": {"agree": 0, "disagree": 2}, "on_each_pair's_order": {"agree": 1, "disagree": 0}}, "HSE06-D3(BJ) against r²SCAN+rVV10": {"on_each_member's_sign": {"agree": 1, "disagree": 0, "too_close_to_tell": 1}, "on_each_pair's_order": {"agree": 1, "disagree": 0}, "mean_difference": -0.415, "mean_absolute_difference_as_percent_of_the_mean_size": 55.0, "mean_absolute_difference_in_changes_between_members_as_percent_of_their_mean_size": 8.9}, "rev-vdW-DF2 against r²SCAN+rVV10": {"on_each_member's_sign": {"agree": 1, "disagree": 1}, "on_each_pair's_order": {"agree": 1, "disagree": 0}, "mean_difference": -0.585, "mean_absolute_difference_as_percent_of_the_mean_size": 77.5, "mean_absolute_difference_in_changes_between_members_as_percent_of_their_mean_size": 13.9}, "ωB97M-V against r²SCAN+rVV10": {"on_each_member's_sign": {"agree": 2, "disagree": 0}, "on_each_pair's_order": {"agree": 1, "disagree": 0}, "mean_difference": 0.01, "mean_absolute_difference_as_percent_of_the_mean_size": 6.6, "mean_absolute_difference_in_changes_between_members_as_percent_of_their_mean_size": 12.7}, "RPBE against r²SCAN+rVV10": {"on_each_member's_sign": {"agree": 0, "disagree": 2}, "on_each_pair's_order": {"agree": 1, "disagree": 0}, "mean_difference": -1.37, "mean_absolute_difference_as_percent_of_the_mean_size": 181.5, "mean_absolute_difference_in_changes_between_members_as_percent_of_their_mean_size": 55.7}}}, {"quantity": "the energy of the whole removal from the bulk crystal, in eV", "methods_and_checks": ["A model of a step in thermal atomic layer etching. Materials and reagents are varied systematically, so this pair needn't be a known or workable etch. Each value is the energy of its equation's right side less the left, so a large positive one is a very unfavourable step. What isn't in square brackets is a gas. Each gas is the one written molecule, though some would condense or form dimers, as those of Al and Ga do strongly. Plane-wave PAW DFT, with no zero-point terms. Learned potentials proposed the structures, r²SCAN+rVV10 converged them, and any other method is a single point on those. RPBE has no dispersion term, so can put a state that dispersion binds, as it does a large adsorbed molecule, far too high. This sort of step hasn't been checked against measurements on surfaces. With two or more ligands on the atom, one search alone can miss a far lower form. "], "members": [{"member": "1", "note": "[Ga's share of the crystal] + PMe₃ → GaF₃(PMe₃).", "r²SCAN+rVV10": 1.08, "HSE06-D3(BJ)": 0.74, "rev-vdW-DF2": 0.57, "RPBE": -0.25, "ωB97M-V": 1.06}, {"member": "2", "note": "[Ga's share of the crystal] + 2 PMe₃ → GaF₃(PMe₃)₂.", "r²SCAN+rVV10": 0.29, "HSE06-D3(BJ)": 0.03, "rev-vdW-DF2": -0.11, "RPBE": -0.6, "ωB97M-V": 0.37}], "agreement": {"margin": 0.03, "all methods but RPBE": {"on_each_member's_sign": {"agree": 1, "disagree": 1}, "on_each_pair's_order": {"agree": 1, "disagree": 0}}, "all methods": {"on_each_member's_sign": {"agree": 0, "disagree": 2}, "on_each_pair's_order": {"agree": 1, "disagree": 0}}, "HSE06-D3(BJ) against r²SCAN+rVV10": {"on_each_member's_sign": {"agree": 1, "disagree": 0, "too_close_to_tell": 1}, "on_each_pair's_order": {"agree": 1, "disagree": 0}, "mean_difference": -0.3, "mean_absolute_difference_as_percent_of_the_mean_size": 43.8, "mean_absolute_difference_in_changes_between_members_as_percent_of_their_mean_size": 10.1}, "rev-vdW-DF2 against r²SCAN+rVV10": {"on_each_member's_sign": {"agree": 1, "disagree": 1}, "on_each_pair's_order": {"agree": 1, "disagree": 0}, "mean_difference": -0.455, "mean_absolute_difference_as_percent_of_the_mean_size": 66.4, "mean_absolute_difference_in_changes_between_members_as_percent_of_their_mean_size": 13.9}, "ωB97M-V against r²SCAN+rVV10": {"on_each_member's_sign": {"agree": 2, "disagree": 0}, "on_each_pair's_order": {"agree": 1, "disagree": 0}, "mean_difference": 0.03, "mean_absolute_difference_as_percent_of_the_mean_size": 7.3, "mean_absolute_difference_in_changes_between_members_as_percent_of_their_mean_size": 12.7}, "RPBE against r²SCAN+rVV10": {"on_each_member's_sign": {"agree": 0, "disagree": 2}, "on_each_pair's_order": {"agree": 1, "disagree": 0}, "mean_difference": -1.11, "mean_absolute_difference_as_percent_of_the_mean_size": 162.0, "mean_absolute_difference_in_changes_between_members_as_percent_of_their_mean_size": 55.7}}}]}